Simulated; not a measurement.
{"material": "Ia-3d Y₃Al₅O₁₂(110) on P-4m2 AlInAs₂(112) [zincblende (110)]", "family": "junctions of semiconductors and insulators", "design": {"substrate": "AlInAs2", "film": "Y3Al5O12", "fit": 1}, "method": "One abrupt interface between two stoichiometric slabs in vacuum, at 0 K, with the film strained to the substrate. Indices are on the axes of each space group's standard setting. Each crystal was relaxed beforehand in r²SCAN+rVV10 in VASP. The learned potential PET-MAD ranked its faces and endings, and with D3 chose the arrangement, and but for magnetic metals and some other magnets set the film's thinning and inner displacements and each slab's far face, which DFT holds as they are. r²SCAN+rVV10 in our DFT code (PAW, 480 eV, dipole correction) relaxed up to 6 Å on each side of the interface, and the same atoms of each slab alone, for up to three pairs of endings. The values are those of the pair with the highest work of separation less the cost of its two cuts, which is the potential's less what the bare slabs gain in DFT. That pair's bare film is then compared, by its shape, with a table, made once beforehand, of the substrates that this library's calculations relaxed for the same cut of its face. Here the most like of them lies clearly above the lowest in a cell that tiles this one, of those with no more paired anions. So the film is also started from that lowest slab, strained to fit, and relaxed and run in the same way as the search's. It ends 0.28 J/m² lower, so the work of separation, the film's bare levels and the dipole are that film's. The field that carries the film's band edges to the interface in the joined cell is still fitted with the search's own film. Band edges are those of the unstrained bulk crystals in HSE06, plus any spin–orbit shift, lined up by the atoms' potentials in each slab's middle, and followed to the interface along any field there. The spin–orbit shifts of AlInAs₂ and Y₃Al₅O₁₂ are from r²SCAN in VASP.", "check_against_measurements": {"summary": "The valence offsets were compared with published measurements on 103 pairs, whatever face was measured, and the conduction offsets on 40, many of them derived from measured gaps. They were 0.91 and 0.93 eV off (root mean square). Half of the valence offsets were within 0.38 eV, but 19 missed by over 1 eV, and the worst by 3.9 eV. Sorted afterwards, those with a face that is said to be made neutral by a partly filled plane, or with a warning of a field, did no better than predicting no change, and those with a gap of over 6 eV were about 1.2 eV off. The work and the dipole are unchecked. About a fifth of the library was added after this comparison: most of its magnets, ordered alloys and semimetals, every crystal of over 24 atoms, and those with Pr, Nd or a noble gas.", "properties": {"valence offset": {"bar": "missed, with a mean error in a change of 0.92 eV, against a bar of 0.35 and 1.76 for predicting no change", "least_change_taken_as_resolved": "0.95 eV"}, "conduction offset": {"bar": "missed, with a mean error in a change of 0.70 eV, against a bar of 0.35 and 1.42 for predicting no change", "least_change_taken_as_resolved": "0.95 eV"}}}, "warnings": ["AlInAs₂ is a small ordered cell, which stands for a crystal whose mixed atoms are usually disordered. Its gap and band edges may differ from a random one's by a few tenths of an eV.", "Only those faces of Y₃Al₅O₁₂ that have small cells were tried, so it may have one of lower energy.", "Nothing tests how far the two crystals would react in time, or whether this interface could be grown. Other faces, endings or oxygen contents can give very different values."], "caution": "Some of these results are doubtful; see the notes after them.", "substrate": {"formula": "AlInAs2", "space_group": "P-4m2", "lattice_lengths_A": [4.14, 4.14, 5.898], "face": "(112)", "cells_in_the_ending": 1, "outer_planes_before_relaxing": "AlInAs₂, AlInAs₂ at 2.2 Å", "on_the_relaxed_bare_face": "each element's outermost atom lies at a depth of 0.0 Å for As, 0.7 Å for In and 0.8 Å for Al", "hse06_gap_eV": 1.4, "r2scan_rvv10_gap_without_spin_orbit_coupling_eV": 1.22, "spin_orbit_coupling_included": true, "bare_ionisation_energy_eV": 5.35, "bare_electron_affinity_eV": 3.95}, "film": {"formula": "Y3Al5O12", "space_group": "Ia-3d", "lattice_lengths_A": [11.98, 11.98, 11.98], "face": "(110)", "cells_in_the_ending": 1, "outer_planes_before_relaxing": "O, YAl at 0.4 Å, O₃ at 1.0 Å, Y₂Al₂O₄ at 1.6 Å (the cut goes through a plane of O₄, and leaves it partly filled, with O)", "on_the_relaxed_bare_face": "each element's outermost atom lies at a depth of 0.0 Å for O, 0.6 Å for Y and 0.7 Å for Al", "note": "The lattice lengths are the unstrained crystal's, and the bare levels the strained film's.", "hse06_gap_eV": 6.25, "r2scan_rvv10_gap_without_spin_orbit_coupling_eV": 5.06, "spin_orbit_coupling_included": true, "bare_ionisation_energy_eV": 7.34, "bare_electron_affinity_eV": 1.1}, "fit": "1 cell of Y₃Al₅O₁₂(110) on 2 of AlInAs₂(112), with [1-1-1] along [20-1], in 97.3 Å² and 288 atoms; the film is strained by −1.9% and −2.3% in the plane and +1.5% along its normal", "values": {"valence_offset_eV": -3.55, "conduction_offset_eV": 1.3, "work_of_separation_J_per_m2": 1.1, "shortest_distance_across_A": 1.77, "interface_dipole_eV": -1.56, "alignment": "straddling (type I), with the lower conduction edge in AlInAs₂ and the higher valence edge in AlInAs₂"}, "standard_errors": {}, "definitions": {"valence_offset_eV": "The film's valence edge less the substrate's.", "conduction_offset_eV": "The film's conduction edge less the substrate's.", "work_of_separation_J_per_m2": "The energy to part the interface into two relaxed slabs, with the film still strained.", "shortest_distance_across_A": "The shortest distance between an atom of the substrate and one of the film.", "interface_dipole_eV": "How far joining raises the film's levels against the substrate's, from where a common vacuum level puts them."}, "search": ["the learned potential PET-MAD, with D3's dispersion, relaxed 32 placings, and has a work of separation of 1.43 J/m² for this one, against its own bare slabs", "AlInAs₂ ends, before relaxing and in one cell of its face, in AlInAs₂, AlInAs₂ at 2.2 Å", "Y₃Al₅O₁₂ ends, before relaxing and in one cell of its face, in O, YAl at 0.4 Å, O₃ at 1.0 Å, Y₂Al₂O₄ at 1.6 Å (the cut goes through a plane of O₄, and leaves it partly filled, with O)", "AlInAs₂'s indices are on its ordered cell's axes, and its (112) is the (110) face of its parent zincblende"], "other_endings": [], "bonding": "shortest distance across 1.77 Å (O–Al, the film's atom first); contacts within 1.17 times their covalent radii and 0.7 Å of both atoms' shortest: O–Al 3.1 per nm² at 1.77–1.85 Å, O–In 1.0 per nm² at 2.35 Å, Al–As 2.1 per nm² at 2.36–2.48 Å, Y–As 2.1 per nm² at 2.85–2.87 Å, Al–In 1.0 per nm² at 2.96 Å", "structure": {"cell_A": [[5.855, 8.311, 0.0], [-5.855, 8.311, 0.0], [0.0, 0.0, 57.6]], "symbols": "As In Al As As In Al As As In Al As As In Al As As In Al As As In Al As As In Al As As In Al As As In Al As As In Al As As In Al As As In Al As As In Al As As In Al As As In Al As As In Al As As In Al As As In Al As As In Al As As In Al As As In Al As As In Al As O Y Al O O O Y Y Al Al O O O O O O O O Al Al Al Al O O O O O O O O Y Y Al Al O O O O Y Y Al Al O O O O Y Y Al Al O O O O O O O O Al Al Al Al O O O O O O O O Y Y Al Al O O O O Y Y Al Al O O O O Y Y Al Al O O O O O O O O Al Al Al Al O O O O O O O O Y Y Al Al O O O O Y Y Al Al O O O O Y Y Al Al O O O O O O O O Al Al Al Al O O O O O O O O Y Y Al Al O O O O Y Y Al Al O O O O Y Y Al Al O O O O O O O O Al Al Al Al O O O O O O O O Y Y Al Al O O O Y Al O", "substrate_atoms": 88, "positions_from_the_learned_potential_A": [[-1.55, 10.13, 6.69], [-0.42, 4.05, 7.45], [5.42, 8.14, 7.49], [4.11, 6.2, 6.86], [1.46, 8.08, 9.01], [-2.91, 10.24, 8.96], [2.93, 6.1, 9.02], [1.48, 4.1, 9.2], [-1.48, 14.33, 11.05], [-0.02, 8.2, 11.19], [-0.01, 4.03, 11.18], [-1.5, 10.36, 11.22], [1.46, 3.96, 13.15], [2.93, 6.12, 13.24], [-2.93, 10.28, 13.24], [1.46, 8.29, 13.32], [-1.46, 10.21, 15.22], [-0.0, 12.37, 15.31], [0.0, 8.22, 15.31], [-1.46, 14.54, 15.4], [1.46, 8.14, 17.3], [-2.93, 10.31, 17.39], [2.93, 6.16, 17.39], [1.46, 4.17, 17.48], [-1.46, 14.39, 19.38], [0.0, 8.25, 19.47], [-0.0, 12.4, 19.47], [-1.46, 10.42, 19.56], [1.46, 4.02, 21.46], [2.93, 6.19, 21.55], [-2.93, 10.34, 21.55], [-4.39, 8.35, 21.63], [-1.5, 10.32, 23.55], [0.09, 4.06, 23.79], [-0.08, 8.31, 23.57], [4.36, 6.31, 23.68], [1.34, 8.24, 25.54], [-2.92, 10.5, 25.79], [2.67, 6.2, 25.51], [1.36, 4.23, 26.12], [4.17, 6.19, 27.32], [5.61, 8.39, 27.18], [0.16, 4.21, 28.86], [-1.29, 10.52, 27.87], [4.31, 10.13, 6.69], [-0.42, 12.36, 7.45], [-0.43, 8.14, 7.49], [-1.75, 6.2, 6.86], [-4.4, 8.08, 9.01], [2.95, 10.24, 8.96], [-2.93, 6.1, 9.02], [1.48, 12.41, 9.2], [-1.48, 6.02, 11.05], [-0.02, 16.51, 11.19], [-0.01, 12.34, 11.18], [4.35, 10.36, 11.22], [1.46, 12.27, 13.15], [-2.93, 6.12, 13.24], [2.93, 10.28, 13.24], [-4.39, 8.29, 13.32], [4.39, 10.21, 15.22], [-0.0, 4.06, 15.31], [0.0, 16.53, 15.31], [-1.46, 6.23, 15.4], [-4.39, 8.14, 17.3], [2.93, 10.31, 17.39], [-2.93, 6.16, 17.39], [1.46, 12.48, 17.48], [-1.46, 6.08, 19.38], [0.0, 16.56, 19.47], [-0.0, 4.09, 19.47], [-1.46, 2.11, 19.56], [1.46, 12.33, 21.46], [-2.93, 6.19, 21.55], [2.93, 10.34, 21.55], [1.46, 8.35, 21.63], [4.4, 10.25, 23.49], [0.0, 12.47, 23.65], [0.02, 16.58, 23.61], [-1.4, 6.24, 23.67], [-4.19, 8.2, 25.46], [2.86, 10.38, 25.62], [-2.75, 6.17, 25.72], [1.51, 12.61, 25.8], [-1.38, 6.03, 27.77], [0.07, 8.22, 27.84], [-0.16, 12.61, 27.64], [-1.4, 2.37, 27.56], [-2.41, 10.77, 50.91], [-0.52, 1.15, 50.54], [-3.24, 9.53, 50.14], [-3.94, 8.03, 50.81], [1.5, 4.48, 50.11], [3.2, 6.61, 50.19], [-2.1, 12.71, 50.0], [1.06, 6.5, 49.72], [-1.87, 4.68, 49.5], [-4.63, 6.7, 49.8], [0.78, 13.32, 49.9], [-1.43, 6.27, 49.83], [3.66, 9.25, 49.39], [1.11, 1.79, 49.37], [-0.88, 3.29, 49.57], [-0.21, 15.96, 49.32], [-0.18, 8.2, 48.79], [-0.68, 11.43, 48.77], [0.94, 12.06, 48.55], [3.86, 7.5, 48.71], [0.95, 3.51, 48.69], [-1.83, 7.52, 48.54], [-3.62, 6.93, 48.33], [2.76, 12.51, 48.39], [-3.18, 11.96, 47.95], [2.15, 7.41, 47.89], [-1.57, 14.24, 47.78], [0.46, 5.15, 47.83], [1.54, 10.36, 47.67], [-2.54, 9.23, 48.29], [3.85, 10.66, 47.63], [-4.97, 8.61, 47.52], [-1.88, 10.82, 47.71], [0.97, 8.68, 47.61], [0.31, 2.52, 47.09], [4.53, 8.55, 47.04], [-1.57, 6.9, 46.83], [0.67, 12.66, 46.84], [2.45, 5.52, 46.54], [-3.4, 5.59, 46.39], [-0.49, 5.56, 46.43], [-0.5, 13.91, 46.47], [-1.6, 4.31, 46.0], [0.61, 15.16, 45.99], [0.41, 8.63, 45.89], [-1.41, 10.75, 45.98], [-1.89, 8.68, 45.36], [1.0, 10.76, 45.45], [3.91, 8.66, 45.42], [0.97, 2.46, 45.46], [-4.2, 9.14, 45.42], [3.29, 10.3, 45.38], [-1.57, 13.46, 45.17], [0.62, 5.96, 45.17], [2.73, 7.45, 45.03], [2.17, 3.66, 45.03], [2.17, 12.48, 44.5], [-3.12, 6.94, 44.5], [-4.87, 7.63, 44.33], [-1.94, 11.79, 44.33], [-1.94, 3.47, 44.33], [0.99, 7.63, 44.33], [-0.19, 2.78, 44.16], [5.1, 8.32, 44.16], [-0.75, 7.81, 43.63], [-0.2, 11.6, 43.62], [-2.31, 10.12, 43.49], [1.36, 9.3, 43.49], [0.39, 14.45, 43.31], [-1.34, 4.96, 43.31], [3.92, 6.6, 43.25], [0.99, 4.51, 43.25], [-1.95, 6.6, 43.24], [1.0, 12.82, 43.24], [1.58, 6.66, 42.78], [-2.54, 12.75, 42.78], [3.56, 10.98, 42.63], [-4.51, 8.43, 42.63], [-0.48, 9.71, 42.18], [-0.48, 1.4, 42.18], [2.45, 9.71, 42.18], [-3.4, 9.71, 42.18], [3.55, 8.43, 41.73], [1.35, 2.67, 41.73], [1.58, 12.76, 41.58], [-2.53, 6.66, 41.58], [-1.94, 4.51, 41.11], [0.99, 14.91, 41.11], [-1.95, 12.82, 41.12], [1.0, 6.6, 41.12], [0.38, 4.96, 41.06], [-1.33, 14.45, 41.06], [-2.32, 9.3, 40.87], [1.37, 10.12, 40.87], [-0.75, 11.6, 40.74], [-0.2, 7.82, 40.74], [5.66, 8.33, 40.2], [-0.76, 2.77, 40.2], [0.99, 3.48, 40.03], [-1.94, 7.63, 40.03], [0.99, 11.78, 40.03], [3.92, 7.63, 40.03], [2.17, 6.93, 39.86], [2.73, 4.17, 39.86], [2.73, 11.97, 39.32], [-3.68, 7.44, 39.33], [-1.56, 5.96, 39.2], [0.61, 13.45, 39.2], [-4.26, 10.3, 39.0], [3.31, 9.12, 39.0], [-1.94, 10.75, 38.95], [0.99, 8.66, 38.95], [3.92, 10.75, 38.94], [-4.87, 8.66, 38.94], [0.4, 10.81, 38.49], [-1.35, 8.6, 38.49], [4.27, 6.83, 38.33], [0.63, 4.28, 38.33], [-3.4, 5.55, 37.88], [2.45, 5.55, 37.88], [-0.47, 13.86, 37.88], [-0.48, 5.55, 37.88], [-1.58, 12.58, 37.44], [0.63, 6.83, 37.44], [-5.46, 8.6, 37.28], [-1.34, 2.51, 37.28], [3.91, 8.66, 36.81], [0.99, 2.44, 36.81], [-1.93, 8.66, 36.82], [0.98, 10.75, 36.82], [1.59, 9.12, 36.76], [-2.54, 10.3, 36.76], [-1.57, 5.15, 36.57], [0.62, 14.27, 36.57], [-3.13, 7.45, 36.44], [2.17, 11.97, 36.44], [2.17, 4.17, 35.9], [2.73, 6.94, 35.9], [0.99, 7.63, 35.73], [-1.94, 3.48, 35.73], [-1.94, 11.78, 35.73], [-4.87, 7.63, 35.73], [-0.19, 11.09, 35.56], [-0.76, 8.32, 35.56], [5.1, 7.81, 35.06], [-0.19, 3.31, 35.04], [3.53, 10.12, 34.94], [-4.5, 9.31, 34.94], [0.37, 6.15, 34.67], [-1.3, 13.26, 34.69], [-1.92, 6.56, 34.67], [0.98, 12.82, 34.66], [3.91, 6.57, 34.66], [1.01, 4.53, 34.62], [-4.26, 6.64, 34.22], [-2.52, 4.44, 34.13], [-2.28, 11.0, 34.04], [1.31, 8.44, 34.04], [-0.48, 1.42, 33.63], [-0.47, 9.72, 33.62], [-3.43, 9.76, 33.64], [2.45, 9.68, 33.64], [-2.32, 8.45, 33.26], [1.37, 10.96, 33.15], [1.54, 4.46, 32.94], [3.25, 6.65, 33.06], [-1.96, 12.81, 32.38], [0.97, 6.55, 32.32], [-1.96, 4.49, 32.43], [0.99, 14.91, 32.56], [0.48, 13.24, 32.43], [-1.38, 6.16, 32.39], [3.56, 9.29, 32.36], [-4.52, 10.16, 32.35], [-0.81, 3.23, 32.09], [-0.13, 16.19, 32.28], [-0.26, 8.34, 31.57], [-0.71, 11.08, 31.48], [1.01, 11.7, 31.48], [3.88, 7.59, 31.58], [0.98, 3.53, 31.39], [-1.99, 7.76, 31.63], [-3.65, 6.95, 31.33], [2.73, 12.48, 31.11], [-3.13, 11.77, 30.79], [2.17, 7.65, 30.88], [-1.5, 14.29, 30.86], [0.52, 5.05, 30.4], [1.59, 10.38, 30.37], [-2.55, 9.0, 30.44], [3.83, 10.42, 30.38], [-4.81, 8.9, 30.48], [-1.94, 10.64, 30.25], [0.97, 8.76, 30.34], [0.34, 2.62, 29.81], [4.65, 8.37, 30.04], [0.37, 13.1, 29.26], [-3.59, 5.72, 29.5], [-0.75, 14.88, 29.45], [-5.0, 7.33, 28.92]], "relaxed_positions_A": [[-1.55, 10.13, 6.69], [-0.42, 4.05, 7.45], [5.42, 8.14, 7.49], [4.11, 6.2, 6.86], [1.46, 8.08, 9.01], [-2.91, 10.24, 8.96], [2.93, 6.1, 9.02], [1.48, 4.1, 9.2], [-1.48, 14.33, 11.05], [-0.02, 8.2, 11.19], [-0.01, 4.03, 11.18], [-1.5, 10.36, 11.22], [1.46, 3.96, 13.15], [2.93, 6.12, 13.24], [-2.93, 10.28, 13.24], [1.46, 8.29, 13.32], [-1.46, 10.21, 15.22], [0.0, 12.37, 15.31], [0.0, 8.22, 15.31], [-1.46, 14.54, 15.4], [1.46, 8.14, 17.3], [-2.93, 10.31, 17.39], [2.93, 6.16, 17.39], [1.46, 4.17, 17.48], [-1.46, 14.39, 19.38], [0.0, 8.25, 19.47], [0.0, 12.4, 19.47], [-1.46, 10.42, 19.56], [1.46, 4.02, 21.46], [2.93, 6.19, 21.55], [-2.93, 10.34, 21.55], [-4.39, 8.35, 21.63], [-1.48, 10.32, 23.57], [0.08, 4.07, 23.74], [-0.05, 8.32, 23.57], [4.38, 6.32, 23.68], [1.45, 8.28, 25.51], [-2.97, 10.5, 25.73], [2.71, 6.15, 25.49], [1.32, 4.23, 26.09], [4.07, 6.18, 27.41], [5.55, 8.37, 27.25], [0.12, 4.12, 28.96], [-1.35, 10.53, 27.96], [4.31, 10.13, 6.69], [-0.42, 12.36, 7.45], [-0.43, 8.14, 7.49], [-1.75, 6.2, 6.86], [-4.4, 8.08, 9.01], [2.95, 10.24, 8.96], [-2.93, 6.1, 9.02], [1.48, 12.41, 9.2], [-1.48, 6.02, 11.05], [-0.02, 16.51, 11.19], [-0.01, 12.34, 11.18], [4.35, 10.36, 11.22], [1.46, 12.27, 13.15], [-2.93, 6.12, 13.24], [2.93, 10.28, 13.24], [-4.39, 8.29, 13.32], [4.39, 10.21, 15.22], [0.0, 4.06, 15.31], [0.0, 16.53, 15.31], [-1.46, 6.23, 15.4], [-4.39, 8.14, 17.3], [2.93, 10.31, 17.39], [-2.93, 6.16, 17.39], [1.46, 12.48, 17.48], [-1.46, 6.08, 19.38], [0.0, 16.56, 19.47], [0.0, 4.09, 19.47], [-1.46, 2.11, 19.56], [1.46, 12.33, 21.46], [-2.93, 6.19, 21.55], [2.93, 10.34, 21.55], [1.46, 8.35, 21.63], [4.4, 10.26, 23.51], [0.0, 12.48, 23.63], [0.03, 16.59, 23.61], [-1.41, 6.26, 23.7], [-4.24, 8.2, 25.53], [2.92, 10.49, 25.64], [-2.78, 6.18, 25.74], [1.46, 12.64, 25.82], [-1.37, 6.01, 27.86], [-0.24, 8.26, 27.43], [-0.18, 12.64, 27.67], [-1.4, 2.39, 27.67], [-2.47, 10.74, 51.01], [-0.58, 1.11, 50.63], [-3.3, 9.5, 50.23], [-4.0, 8.0, 50.9], [1.43, 4.44, 50.21], [3.14, 6.58, 50.28], [-2.16, 12.67, 50.09], [1.0, 6.47, 49.81], [-1.94, 4.65, 49.59], [-4.69, 6.67, 49.9], [0.72, 13.29, 49.99], [-1.5, 6.24, 49.92], [3.59, 9.22, 49.48], [1.05, 1.75, 49.46], [-0.94, 3.26, 49.66], [-0.27, 15.93, 49.41], [-0.25, 8.17, 48.89], [-0.74, 11.39, 48.86], [0.88, 12.03, 48.65], [3.79, 7.47, 48.8], [0.88, 3.48, 48.78], [-1.89, 7.49, 48.63], [-3.69, 6.89, 48.42], [2.7, 12.48, 48.48], [-3.25, 11.92, 48.04], [2.09, 7.38, 47.98], [-1.63, 14.2, 47.87], [0.4, 5.12, 47.92], [1.48, 10.32, 47.76], [-2.6, 9.2, 48.38], [3.79, 10.62, 47.73], [-5.04, 8.58, 47.61], [-1.94, 10.79, 47.8], [0.91, 8.65, 47.7], [0.24, 2.49, 47.18], [4.46, 8.52, 47.14], [-1.64, 6.87, 46.93], [0.6, 12.63, 46.93], [2.39, 5.49, 46.63], [-3.47, 5.55, 46.48], [-0.55, 5.53, 46.52], [-0.56, 13.87, 46.56], [-1.66, 4.27, 46.09], [0.55, 15.13, 46.08], [0.34, 8.59, 45.98], [-1.47, 10.72, 46.07], [-1.96, 8.65, 45.45], [0.94, 10.73, 45.54], [3.85, 8.63, 45.51], [0.9, 2.43, 45.55], [-4.26, 9.11, 45.51], [3.23, 10.27, 45.47], [-1.63, 13.42, 45.26], [0.55, 5.93, 45.26], [2.66, 7.42, 45.13], [2.11, 3.62, 45.13], [2.11, 12.44, 44.59], [-3.19, 6.9, 44.59], [-4.93, 7.6, 44.42], [-2.0, 11.75, 44.42], [-2.0, 3.44, 44.42], [0.92, 7.6, 44.42], [-0.26, 2.75, 44.25], [5.03, 8.29, 44.25], [-0.82, 7.78, 43.72], [-0.26, 11.57, 43.72], [-2.37, 10.08, 43.59], [1.29, 9.27, 43.59], [0.32, 14.42, 43.4], [-1.4, 4.93, 43.4], [3.85, 6.56, 43.34], [0.92, 4.47, 43.35], [-2.01, 6.56, 43.33], [0.94, 12.79, 43.33], [1.52, 6.63, 42.88], [-2.6, 12.72, 42.87], [3.49, 10.95, 42.72], [-4.57, 8.4, 42.72], [-0.54, 9.68, 42.27], [-0.54, 1.36, 42.27], [2.38, 9.67, 42.28], [-3.46, 9.68, 42.27], [3.49, 8.4, 41.83], [1.28, 2.64, 41.83], [1.51, 12.73, 41.67], [-2.59, 6.62, 41.67], [-2.0, 4.47, 41.2], [0.92, 14.88, 41.2], [-2.01, 12.79, 41.21], [0.93, 6.56, 41.21], [0.32, 4.93, 41.15], [-1.4, 14.42, 41.15], [-2.38, 9.26, 40.96], [1.31, 10.08, 40.96], [-0.82, 11.56, 40.83], [-0.26, 7.79, 40.83], [5.6, 8.3, 40.29], [-0.82, 2.74, 40.29], [0.92, 3.44, 40.12], [-2.0, 7.6, 40.12], [0.92, 11.75, 40.12], [3.85, 7.6, 40.12], [2.11, 6.9, 39.95], [2.67, 4.14, 39.95], [2.66, 11.94, 39.42], [-3.74, 7.41, 39.42], [-1.62, 5.93, 39.29], [0.54, 13.42, 39.29], [-4.32, 10.27, 39.1], [3.25, 9.08, 39.1], [-2.01, 10.72, 39.05], [0.93, 8.63, 39.05], [3.86, 10.72, 39.03], [-4.94, 8.63, 39.03], [0.34, 10.78, 38.58], [-1.41, 8.57, 38.58], [4.21, 6.79, 38.42], [0.56, 4.25, 38.42], [-3.47, 5.52, 37.98], [2.39, 5.52, 37.97], [-0.53, 13.83, 37.97], [-0.54, 5.52, 37.97], [-1.64, 12.55, 37.53], [0.57, 6.8, 37.53], [-5.53, 8.57, 37.37], [-1.41, 2.47, 37.37], [3.85, 8.63, 36.9], [0.93, 2.41, 36.9], [-1.99, 8.63, 36.91], [0.91, 10.72, 36.91], [1.53, 9.09, 36.85], [-2.61, 10.26, 36.85], [-1.63, 5.11, 36.66], [0.55, 14.24, 36.66], [-3.19, 7.42, 36.53], [2.11, 11.94, 36.53], [2.11, 4.13, 35.99], [2.67, 6.9, 35.99], [0.92, 7.6, 35.82], [-2.0, 3.44, 35.82], [-2.0, 11.75, 35.82], [-4.93, 7.6, 35.82], [-0.26, 11.06, 35.66], [-0.82, 8.29, 35.66], [5.03, 7.77, 35.13], [-0.26, 3.28, 35.12], [3.46, 10.08, 35.02], [-4.57, 9.28, 35.04], [0.3, 6.12, 34.75], [-1.37, 13.23, 34.77], [-1.98, 6.53, 34.76], [0.92, 12.79, 34.75], [3.83, 6.54, 34.74], [0.94, 4.5, 34.71], [-4.32, 6.61, 34.3], [-2.59, 4.4, 34.22], [-2.35, 10.96, 34.13], [1.25, 8.4, 34.13], [-0.55, 1.38, 33.71], [-0.54, 9.69, 33.75], [-3.49, 9.72, 33.75], [2.39, 9.64, 33.73], [-2.38, 8.42, 33.35], [1.3, 10.91, 33.21], [1.48, 4.41, 33.03], [3.17, 6.62, 33.12], [-2.02, 12.78, 32.46], [0.9, 6.47, 32.38], [-2.03, 4.45, 32.52], [0.92, 14.88, 32.66], [0.41, 13.2, 32.51], [-1.44, 6.12, 32.46], [3.47, 9.25, 32.42], [-4.58, 10.11, 32.45], [-0.88, 3.19, 32.19], [-0.21, 16.15, 32.37], [-0.34, 8.3, 31.65], [-0.76, 11.04, 31.56], [0.95, 11.69, 31.56], [3.82, 7.56, 31.65], [0.92, 3.46, 31.5], [-2.07, 7.72, 31.73], [-3.71, 6.91, 31.43], [2.66, 12.45, 31.2], [-3.2, 11.72, 30.89], [2.09, 7.61, 30.88], [-1.56, 14.26, 30.93], [0.45, 4.99, 30.49], [1.52, 10.38, 30.37], [-2.6, 8.95, 30.52], [3.8, 10.39, 30.45], [-4.86, 8.85, 30.57], [-2.01, 10.59, 30.35], [0.93, 8.81, 30.59], [0.29, 2.56, 29.94], [4.59, 8.34, 30.12], [0.34, 13.07, 29.31], [-3.63, 5.7, 29.57], [-0.79, 14.84, 29.52], [-5.03, 7.3, 29.02]], "largest_force_eV_per_A": 0.078}, "notes_on_the_results": {"warnings": ["In the slab of Y₃Al₅O₁₂, the elements' potentials have shifted from the bulk's by amounts that differ by 0.25 eV, and their mean places its edges.", "Y₃Al₅O₁₂'s bare levels, and so the dipole, are those of its partly filled plane, and may be far from a real surface's. So may the line-up, where the crystals hardly bond.", "The crystals have begun to react or mix, and the values include that. These atoms have lost at least half of their shortest bonds to their own crystal, and are bonded to the other: 1 O of Y₃Al₅O₁₂ (from Al to Al).", "Alone, the slab of Y₃Al₅O₁₂ has rearranged, moving an atom of O by 2.6 Å. Its bare levels are that slab's, and the work is measured against it.", "The joined cell is the search's own, and wasn't started again from the lower bare film, so it may not be the lowest. A lower one would have a higher work, and could have another line-up and dipole.", "The comparison with measurements had each search's own bare slabs and joined cell, so it doesn't test a work that is found this way."]}, "run_times": ["structure search with the learned potential PET-MAD and D3 (288 atoms): 1,680 s on 16 vCPUs (AMD EPYC).", "r²SCAN+rVV10 potentials and edges of a bulk crystal in our DFT code, 2 runs (4 to 80 atoms): 4 to 13 s each on 16 vCPUs (AMD EPYC).", "HSE06 band edges of a bulk crystal in our DFT code (4 atoms): 7 s on 16 vCPUs (AMD EPYC).", "HSE06 band edges of a bulk crystal in our DFT code (80 atoms): 28 s on 60 vCPUs (AMD EPYC).", "r²SCAN+rVV10 relaxation of a slab in our DFT code, 3 runs (88 to 288 atoms): 81 to 1,880 s each on 16 vCPUs (AMD EPYC).", "r²SCAN+rVV10 single point of a slab in our DFT code, 3 runs (88 to 288 atoms): 42 to 311 s each on 16 vCPUs (AMD EPYC).", "r²SCAN+rVV10 relaxation of the film that starts from the table's slab in our DFT code (200 atoms): 219 s on 16 vCPUs (Intel Xeon).", "r²SCAN+rVV10 single point of the film that starts from the table's slab in our DFT code (200 atoms): 80 s on 16 vCPUs (Intel Xeon).", "HSE06 band edges of AlInAs₂, at listed points and over the zone, in our DFT code (4 atoms): 10 s on 16 vCPUs (AMD EPYC).", "HSE06 band edges of Y₃Al₅O₁₂, at listed points and over the zone, in our DFT code (80 atoms): 61 s on 16 vCPUs (AMD EPYC)."]}